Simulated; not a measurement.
{"formula": "Ba4Ga5", "space_group": "P6_3/mmc", "property": "Bader charges", "method": {"name": "r²SCAN, with Bader's analysis of the density", "program": "our DFT code", "known_error": "In our tests on over 100 crystals, our DFT code's and VASP's mean charges of an element differed by 0.01 e in the median, and by about 0.3 e at most, in perchlorates, where our DFT code's match a calculation with all the electrons."}, "notes": ["Sites are numbered by element in the order of the structure's list, and are given only where an element's atoms differ by 0.05 e or more.", "A Bader charge is not an oxidation state: in a salt it's usually smaller, and in an alloy it also counts how the atoms share the space.", "Our own script averages the atoms' charges, and gives any maximum of the density on a bond between two like atoms of a non-metal or metalloid to those atoms.", "Electrons between the atoms, as in an electride, count as an atom's unless the density has a maximum there."], "caution": "The crystal's structure or ground state is in some doubt; see the notes after the results.", "structure": {"cell": {"a": 6.012, "c": 17.541}, "sites": [["Ba", "4e", 0, 0, 0.1457], ["Ba", "4f", "1/3", "2/3", 0.0707], ["Ga", "4f", "1/3", "2/3", 0.6409], ["Ga", "6h", 0.4868, 0.9736, 0.25]], "relaxed_in": "r²SCAN", "starting_structure": "a guess, made by putting other elements into another crystal's structure, and relaxing or resizing it with learned potentials"}, "values": {"mean_charges_e": {"Ba": 0.89, "Ga": -0.71}, "charges_of_unlike_sites_e": {"Ba1": 0.77, "Ba2": 1.01, "Ga1": -0.96, "Ga2": -0.55}, "mean_basin_volumes_Å3": {"Ba": 34.6, "Ga": 27.3}}, "ground_state": {"method": "r²SCAN", "program": "our DFT code", "energy_above_hull_meV_per_atom": 41, "magnetic_order": "none", "kind_of_order_is_decided_in_this_method": false}, "notes_on_the_results": {"notes": ["The remaining notes are on the crystal's structure and ground state.", "The magnetic order is undecided, since the lowest states are too close to rank with confidence."]}, "run_times": {"this_property": ["Our DFT code, r²SCAN single point with Bader charges (18 atoms, 192 k-points): 15 s on 16 vCPUs (AMD EPYC)."]}}